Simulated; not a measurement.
{"title": "Ordered monolayers of R–SH (R = 1H,1H,2H,2H-perfluorodecyl) on bare CoSi₂(111), ending in a Si–Co–Si trilayer", "method": "Plane-wave PAW DFT in VASP 6.6.1, at 0 K with no vibrations. rev-vdW-DF2 relaxed the structures, and r²SCAN+rVV10, optB88-vdW and BEEF-vdW are single points on those. The three vdW-DFs use VASP's recommended PAW datasets at 500 eV, and r²SCAN+rVV10 harder ones at 600 eV. The single points have real-space projectors, a dipole correction and on a metal a finer mesh of k-points than the relaxations. Smearing is Gaussian, of 0.15 eV on a metal and otherwise 0.03, and energies are extrapolated to none. At each density, rigid molecules with extended chains were packed from random starts, the learned potential PET-MAD-S with D3 relaxed and varied the best of those, and DFT relaxed the lowest few. The free molecule is the lowest of up to four conformers, with its chain extended.", "known_errors": "This kind of calculation missed our marks against measured monolayers, each of which was compared at its measured density, or else at the one with the lowest energy per molecule. For 33 layers the change of work function was off by 0.5 to 0.6 eV (69 to 87%, by the functional), mostly too negative, which is about as poor as guessing one value. Only 8 of those were measured from a clean face, and there rev-vdW-DF2 was off by 0.4 eV (56%). The tilts of 22 were off by 23° (109%), mostly too large. The thicknesses of 13 were off by 18%, and the densities of 18 by 19%, both mostly too small. The energies are unchecked. A second, harder search of 55 random layers found a packing over 0.1 eV lower for 3 of them, by up to 0.3 eV (16%). It moved their changes of work function, which depend strongly on the packing, by about 0.14 eV (12%) on average, and by up to 1.6 eV. Finer k-points moved 16 layers' energies by at most 0.02 eV (0.3% on average). The layer is a perfect crystal with at most three molecules in its cell, on a flat face. So small a cell can space the heads unevenly, which overstates a layer's crowding. A real layer has disordered chains, domains and pinholes, and may rebuild the face, as thiolates do on Cu, Ag and Au by binding adatoms. The search started from the stated form of the head, with acidic protons free to move, so another form may be lower. No barrier to forming the layer, or to its falling apart, was calculated. The energies leave out the entropy that a gas loses on binding, and any solvent, so they don't by themselves say which density forms. ", "face": {"name": "bare CoSi₂(111), ending in a Si–Co–Si trilayer", "made": "The slab was cut from the bulk crystal, with 3 Si–Co–Si trilayers. The lowest is held at the bulk's places. It keeps the lattice constants of r²SCAN+rVV10, and was relaxed again in each layer's own cell."}, "molecule": {"formula": "C₁₀H₅F₁₇S", "smiles": "SCCC(F)(F)C(F)(F)C(F)(F)C(F)(F)C(F)(F)C(F)(F)C(F)(F)C(F)(F)F", "R": "1H,1H,2H,2H-perfluorodecyl"}, "equation": "R–SH → RS* + ½ H₂", "notation": "* marks what is on the face, and a negative energy is downhill from the clean face and the gas. A tilt is from the face's normal, and the thickness runs from the clean face's highest atom to each molecule's highest, both other than H, and is averaged over the cell's molecules. The change of work function is that of the vacuum level over the face, against that under the slab.", "layers": [{"molecules_per_nm²": 3.28, "area_per_molecule_Å²": 30.5, "molecules_in_the_cell": 2, "k_points": "5×7", "energy_of_the_equation_per_molecule_eV": {"rev-vdW-DF2": -2.0, "r²SCAN+rVV10": -2.34, "optB88-vdW": -2.37, "BEEF-vdW": -1.88}, "energy_per_area_in_rev-vdW-DF2_eV_per_nm²": -6.6, "change_of_work_function_eV": {"rev-vdW-DF2": -0.08, "r²SCAN+rVV10": -0.19, "optB88-vdW": -0.05, "BEEF-vdW": -0.02}, "work_function_of_the_clean_slab_eV": {"rev-vdW-DF2": 5.32, "r²SCAN+rVV10": 5.34, "optB88-vdW": 5.32, "BEEF-vdW": 5.37}, "tilt_of_each_tail_degrees": [33, 35], "thickness_Å": 13.2, "gauche_bonds_within_the_cell's_tails": 0, "each_molecule's_bonds_to_the_face_Å": ["S–Si 2.21, S–Co 2.31", "S–Si 2.21, S–Co 2.28"], "packings_relaxed_with_the_potential": 80, "DFT's_other_packings_above_it_eV_per_molecule": [0.01, 0.08]}, {"molecules_per_nm²": 2.73, "area_per_molecule_Å²": 36.6, "molecules_in_the_cell": 1, "k_points": "7×7", "energy_of_the_equation_per_molecule_eV": {"rev-vdW-DF2": -2.09, "r²SCAN+rVV10": -2.36, "optB88-vdW": -2.42, "BEEF-vdW": -2.02}, "energy_per_area_in_rev-vdW-DF2_eV_per_nm²": -5.7, "change_of_work_function_eV": {"rev-vdW-DF2": -0.18, "r²SCAN+rVV10": -0.28, "optB88-vdW": -0.16, "BEEF-vdW": -0.13}, "work_function_of_the_clean_slab_eV": {"rev-vdW-DF2": 5.31, "r²SCAN+rVV10": 5.34, "optB88-vdW": 5.31, "BEEF-vdW": 5.36}, "tilt_of_each_tail_degrees": [46], "thickness_Å": 11.7, "gauche_bonds_within_the_cell's_tails": 0, "each_molecule's_bonds_to_the_face_Å": ["S–Si 2.21, S–Co 2.29"], "packings_relaxed_with_the_potential": 55, "DFT's_other_packings_above_it_eV_per_molecule": [0.01, 0.02]}, {"molecules_per_nm²": 2.34, "area_per_molecule_Å²": 42.7, "molecules_in_the_cell": 2, "k_points": "3×7", "energy_of_the_equation_per_molecule_eV": {"rev-vdW-DF2": -2.08, "r²SCAN+rVV10": -2.37, "optB88-vdW": -2.39, "BEEF-vdW": -1.99}, "energy_per_area_in_rev-vdW-DF2_eV_per_nm²": -4.9, "change_of_work_function_eV": {"rev-vdW-DF2": -0.33, "r²SCAN+rVV10": -0.42, "optB88-vdW": -0.31, "BEEF-vdW": -0.28}, "work_function_of_the_clean_slab_eV": {"rev-vdW-DF2": 5.31, "r²SCAN+rVV10": 5.34, "optB88-vdW": 5.32, "BEEF-vdW": 5.37}, "tilt_of_each_tail_degrees": [50, 55], "thickness_Å": 10.7, "gauche_bonds_within_the_cell's_tails": 0, "each_molecule's_bonds_to_the_face_Å": ["S–Si 2.23, S–Co 2.30", "S–Si 2.20, S–Co 2.33"], "packings_relaxed_with_the_potential": 80, "DFT's_other_packings_above_it_eV_per_molecule": [0.05, 0.05]}], "between_the_densities": {"molecules_per_nm²_with_the_lowest_energy_per_molecule": {"rev-vdW-DF2": 2.73, "r²SCAN+rVV10": 2.34, "optB88-vdW": 2.73, "BEEF-vdW": 2.73}, "one_density_is_within_0.05_eV_of_the_lowest_in_every_method": true, "energy_of_each_added_molecule_eV": {"from 2.34 to 2.73 per nm²": {"rev-vdW-DF2": -2.1, "r²SCAN+rVV10": -2.3, "optB88-vdW": -2.6, "BEEF-vdW": -2.2}, "from 2.73 to 3.28 per nm²": {"rev-vdW-DF2": -1.6, "r²SCAN+rVV10": -2.3, "optB88-vdW": -2.1, "BEEF-vdW": -1.2}}, "note": "An added molecule's energy is a small difference between two layers, which magnifies their errors several times."}, "structure_of_one_layer": {"molecules_per_nm²": 3.28, "cell_Å": [[-9.382, 3.25, 0.0], [0.0, -6.5, 0.0], [0.0, 0.0, 42.0]], "atoms_Å": ["Si -1.88 -3.25 1.00 held", "Co 0.00 -4.33 1.77 held", "Si -3.75 -2.17 2.53 held", "Si -5.62 -1.10 4.05", "Co -7.49 -2.20 4.87", "Si -7.51 -0.02 5.65", "Si -3.75 -2.19 7.25", "Co -5.62 -3.24 8.17", "Si -5.63 -1.00 8.67", "Si -3.75 0.00 1.00 held", "Co -1.88 -1.08 1.77 held", "Si -5.63 1.08 2.53 held", "Si -7.52 2.14 4.04", "Co -9.41 1.06 4.88", "Si -9.39 3.24 5.69", "Si -5.67 1.09 7.17", "Co -7.52 -0.03 7.95", "Si -7.60 2.06 8.72", "Si -7.51 0.00 1.00 held", "Co -5.63 -1.08 1.77 held", "Si 0.00 -2.17 2.53 held", "Si -1.89 -1.07 4.05", "Co -3.75 -2.19 4.93", "Si -3.76 0.00 5.71", "Si -9.43 1.04 7.17", "Co -1.83 -3.24 8.24", "Si -1.87 -1.00 8.69", "Si 0.00 0.00 1.00 held", "Co -7.51 2.17 1.77 held", "Si -1.88 -5.42 2.53 held", "Si -3.76 -4.34 4.04", "Co -5.63 1.09 4.89", "Si -5.62 -3.25 5.75", "Si -1.85 -5.40 7.20", "Co -3.75 0.00 8.02", "Si -3.76 -4.40 8.69", "Si -5.63 -3.25 1.00 held", "Co -3.75 -4.33 1.77 held", "Si -7.51 -2.17 2.53 held", "Si -9.37 -1.11 4.04", "Co -1.88 -5.39 4.90", "Si -1.89 -3.25 5.77", "Si -7.49 -2.21 7.17", "Co -9.37 3.21 8.01", "Si -9.30 -1.15 8.67", "S -2.71 -3.44 10.37", "C -2.09 -4.83 11.41", "C -3.20 -5.24 12.37", "C -2.71 -6.30 13.33", "F -1.58 -5.85 13.98", "F -2.37 -7.45 12.64", "C -3.75 -6.71 14.42", "F -4.88 -7.15 13.76", "F -4.07 -5.58 15.13", "C -3.33 -7.83 15.44", "F -3.37 -9.04 14.79", "F -2.05 -7.60 15.86", "C -4.23 -7.90 16.71", "F -5.54 -7.77 16.34", "F -3.89 -6.86 17.53", "C -4.12 -9.24 17.53", "F -4.94 -10.17 16.95", "F -2.84 -9.71 17.47", "C -4.51 -9.08 19.04", "F -3.47 -8.50 19.70", "F -5.60 -8.27 19.13", "C -4.86 -10.44 19.75", "F -3.92 -11.37 19.42", "F -6.08 -10.86 19.31", "C -4.92 -10.35 21.31", "F -5.73 -9.34 21.70", "F -5.43 -11.52 21.78", "F -3.70 -10.18 21.84", "H -1.21 -4.44 11.94", "H -1.77 -5.66 10.75", "H -4.06 -5.65 11.80", "H -3.56 -4.38 12.95", "S -6.15 2.63 10.30", "C -7.12 3.78 11.37", "C -8.09 2.97 12.23", "C -7.42 2.29 13.41", "F -7.10 3.24 14.36", "F -6.22 1.70 13.06", "C -8.30 1.16 14.07", "F -7.99 -0.03 13.46", "F -9.61 1.42 13.80", "C -8.12 1.03 15.61", "F -6.79 1.00 15.87", "F -8.67 2.13 16.20", "C -8.80 -0.24 16.25", "F -8.13 -1.35 15.83", "F -10.08 -0.32 15.80", "C -8.80 -0.22 17.82", "F -7.54 0.09 18.24", "F -9.66 0.75 18.25", "C -9.21 -1.59 18.47", "F -10.33 -2.06 17.85", "F -8.19 -2.48 18.28", "C -9.49 -1.50 20.01", "F -10.62 -0.76 20.22", "F -8.43 -0.88 20.62", "C -9.70 -2.88 20.72", "F -8.57 -3.62 20.71", "F -10.05 -2.64 22.01", "F -10.69 -3.57 20.12", "H -7.68 4.48 10.73", "H -6.40 4.36 11.97", "H -8.61 2.22 11.61", "H -8.86 3.63 12.65"]}, "run_times": ["rev-vdW-DF2 relaxation of a molecule in VASP, with the learned potential PET-MAD-S choosing the steps, 2 runs (33 atoms): 560 to 885 s each on 32 vCPUs (AMD EPYC).", "single points of a molecule in VASP, in rev-vdW-DF2, optB88-vdW, BEEF-vdW (33 atoms): 979 s on 32 vCPUs (AMD EPYC).", "single points of a molecule in VASP, in r²SCAN+rVV10 (33 atoms): 434 s on 32 vCPUs (AMD EPYC).", "rev-vdW-DF2 relaxation of a molecule in VASP, with the learned potential PET-MAD-S choosing the steps (2 atoms): 160 s on 8 vCPUs (AMD EPYC).", "single points of a molecule in VASP, in rev-vdW-DF2, optB88-vdW, BEEF-vdW (2 atoms): 206 s on 8 vCPUs (AMD EPYC).", "single points of a molecule in VASP, in r²SCAN+rVV10 (2 atoms): 183 s on 8 vCPUs (AMD EPYC).", "search over packings with the learned potential PET-MAD-S and D3, 2 runs (109 to 127 atoms): 875 to 1,228 s each on 32 vCPUs (AMD EPYC).", "rev-vdW-DF2 relaxation in VASP, with the learned potential PET-MAD-S choosing the steps, 11 runs (59 to 127 atoms): 2,226 to 10,928 s each on 32 vCPUs (AMD EPYC, Intel Xeon).", "rev-vdW-DF2 relaxation in VASP, with the learned potential PET-MAD-S choosing the steps, 4 runs (27 to 45 atoms): 1,235 to 2,663 s each on 16 vCPUs (AMD EPYC, Intel Xeon).", "single points in VASP, in rev-vdW-DF2, optB88-vdW, BEEF-vdW, 4 runs (59 to 127 atoms): 1,846 to 8,296 s each on 32 vCPUs (AMD EPYC).", "single points in VASP, in r²SCAN+rVV10, 6 runs (27 to 127 atoms): 3,649 to 22,695 s each on 32 vCPUs (AMD EPYC).", "single points in VASP, in rev-vdW-DF2, with spin, 3 runs (59 to 127 atoms): 1,029 to 4,270 s each on 32 vCPUs (AMD EPYC).", "single points in VASP, in rev-vdW-DF2, optB88-vdW, BEEF-vdW, 2 runs (27 to 45 atoms): 4,463 to 5,196 s each on 16 vCPUs (AMD EPYC).", "search over packings with the learned potential PET-MAD-S and D3 (59 atoms): 453 s on 16 vCPUs (AMD EPYC)."]}